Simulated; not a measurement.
{"material": "P6₃/mmc K₃P(10-10) on Pnma Ca₂SiO₄(010)", "family": "junctions of semiconductors and insulators", "design": {"substrate": "Ca2SiO4", "film": "K3P", "fit": 1}, "method": "One abrupt interface between two stoichiometric slabs in vacuum, at 0 K, with the film strained to the substrate. Indices are on the axes of each space group's standard setting. Each crystal was relaxed beforehand in r²SCAN+rVV10 in VASP. The learned potential PET-MAD ranked its faces and endings, and with D3 chose the arrangement, and but for magnetic metals and some other magnets set the film's thinning and inner displacements and each slab's far face, which DFT holds as they are. r²SCAN+rVV10 in our DFT code (PAW, 480 eV, dipole correction) relaxed up to 6 Å on each side of the interface, and the same atoms of each slab alone, for up to three pairs of endings. The values are those of the pair with the highest work of separation less the cost of its two cuts, which is the potential's less what the bare slabs gain in DFT. Band edges are those of the unstrained bulk crystals in HSE06, plus any spin–orbit shift from r²SCAN in VASP, lined up by the atoms' potentials in each slab's middle, and followed to the interface along any field there.", "check_against_measurements": {"summary": "The valence offsets were compared with published measurements on 103 pairs, whatever face was measured, and the conduction offsets on 40, many of them derived from measured gaps. They were 0.91 and 0.93 eV off (root mean square). Half of the valence offsets were within 0.38 eV, but 19 missed by over 1 eV, and the worst by 3.9 eV. Sorted afterwards, those with a face that is said to be made neutral by a partly filled plane, or with a warning of a field, did no better than predicting no change, and those with a gap of over 6 eV were about 1.2 eV off. The work and the dipole are unchecked. About a fifth of the library was added after this comparison: most of its magnets, ordered alloys and semimetals, every crystal of over 24 atoms, and those with Pr, Nd or a noble gas.", "properties": {"valence offset": {"bar": "missed, with a mean error in a change of 0.92 eV, against a bar of 0.35 and 1.76 for predicting no change", "least_change_taken_as_resolved": "0.95 eV"}, "conduction offset": {"bar": "missed, with a mean error in a change of 0.70 eV, against a bar of 0.35 and 1.42 for predicting no change", "least_change_taken_as_resolved": "0.95 eV"}}}, "warnings": ["Only those faces of Ca₂SiO₄ that have small cells were tried, so it may have one of lower energy.", "Nothing tests how far the two crystals would react in time, or whether this interface could be grown. Other faces, endings or oxygen contents can give very different values."], "caution": "Some of these results are doubtful; see the notes after them.", "substrate": {"formula": "Ca2SiO4", "space_group": "Pnma", "lattice_lengths_A": [11.174, 6.745, 5.072], "face": "(010)", "cells_in_the_ending": 1, "outer_planes_before_relaxing": "Ca, O₂ at 0.4 Å, Ca₂Si₂O₄ at 1.7 Å (the cut goes through a plane of Ca₂, and leaves it partly filled, with Ca)", "on_the_relaxed_bare_face": "each element's outermost atom lies at a depth of 0.0 Å for Ca, 0.0 Å for O and 1.4 Å for Si", "hse06_gap_eV": 5.93, "r2scan_rvv10_gap_without_spin_orbit_coupling_eV": 4.7, "spin_orbit_coupling_included": false, "bare_ionisation_energy_eV": 6.4, "bare_electron_affinity_eV": 0.47}, "film": {"formula": "K3P", "space_group": "P6_3/mmc", "lattice_lengths_A": [5.642, 5.642, 9.967], "face": "(10-10)", "cells_in_the_ending": 1, "outer_planes_before_relaxing": "K, K₂P at 1.6 Å (the cut goes through a plane of K₂, and leaves it partly filled, with K)", "on_the_relaxed_bare_face": "each element's outermost atom lies at a depth of 0.0 Å for K and 1.8 Å for P", "note": "The lattice lengths are the unstrained crystal's, and the bare levels the strained film's.", "hse06_gap_eV": 0.87, "r2scan_rvv10_gap_without_spin_orbit_coupling_eV": 0.59, "spin_orbit_coupling_included": false, "bare_ionisation_energy_eV": 2.46, "bare_electron_affinity_eV": 1.58}, "fit": "2 cells of K₃P(10-10) on 2 of Ca₂SiO₄(010), with [0001] along [001], in 113.4 Å² and 248 atoms; the film is strained by +1.8% and −1.0% in the plane and +0.0% along its normal", "values": {"valence_offset_eV": 3.75, "conduction_offset_eV": -1.31, "work_of_separation_J_per_m2": 1.01, "shortest_distance_across_A": 2.53, "interface_dipole_eV": -0.19, "alignment": "straddling (type I), with the lower conduction edge in K₃P and the higher valence edge in K₃P"}, "standard_errors": {}, "definitions": {"valence_offset_eV": "The film's valence edge less the substrate's.", "conduction_offset_eV": "The film's conduction edge less the substrate's.", "work_of_separation_J_per_m2": "The energy to part the interface into two relaxed slabs, with the film still strained.", "shortest_distance_across_A": "The shortest distance between an atom of the substrate and one of the film.", "interface_dipole_eV": "How far joining raises the film's levels against the substrate's, from where a common vacuum level puts them."}, "search": ["the learned potential PET-MAD, with D3's dispersion, relaxed 32 placings, and has a work of separation of 1.07 J/m² for this one", "Ca₂SiO₄ ends, before relaxing and in one cell of its face, in Ca, O₂ at 0.4 Å, Ca₂Si₂O₄ at 1.7 Å (the cut goes through a plane of Ca₂, and leaves it partly filled, with Ca)", "K₃P ends, before relaxing and in one cell of its face, in K, K₂P at 1.6 Å (the cut goes through a plane of K₂, and leaves it partly filled, with K)"], "other_endings": [], "bonding": "shortest distance across 2.53 Å (K–O, the film's atom first); contacts within 1.17 times their covalent radii and 0.7 Å of both atoms' shortest: K–O 12.4 per nm² at 2.53–3.02 Å, P–Ca 3.5 per nm² at 2.83–2.94 Å, K–Ca 2.6 per nm² at 3.05–3.27 Å, K–Si 1.8 per nm² at 3.18–3.26 Å", "structure": {"cell_A": [[10.145, 0.0, 0.0], [0.0, 11.174, 0.0], [0.0, 0.0, 57.6]], "symbols": "Ca O O Ca Ca Si Si O O O O O O Ca Ca O O Ca Ca Si Si O O O O O O Ca Ca O O Ca Ca Si Si O O O O O O Ca Ca O O Ca Ca Si Si O O O O O O Ca Ca O O Ca Ca Si Si O O O O O O Ca Ca O O Ca Ca Si Si O O O O O O Ca Ca O O Ca Ca Si Si O O O O O O Ca Ca O O Ca Ca Si Si O O O O O O Ca Ca O O Ca Ca Si Si O O O O O O Ca Ca O O Ca Ca Si Si O O O O O O Ca Ca O O Ca Ca Si Si O O O O O O Ca Ca O O Ca Ca Si Si O O O O O O Ca K K K P K K P K K K K P K K P K K K K P K K P K K K K P K K P K K K K P K K P K K K K P K K P K K K K P K K P K K K K P K K P K K K K P K K P K K K K P K K P K", "substrate_atoms": 168, "positions_from_the_learned_potential_A": [[9.94, 10.66, 6.5], [4.6, 8.24, 6.99], [3.61, 1.5, 6.52], [10.02, 3.19, 7.88], [2.58, 8.6, 8.27], [2.82, 1.03, 7.85], [4.88, 6.88, 7.94], [4.28, 5.37, 7.65], [3.41, 10.69, 8.1], [1.18, 0.95, 7.77], [1.39, 6.76, 8.14], [3.42, 1.92, 9.11], [4.05, 7.29, 9.35], [2.63, 5.45, 9.39], [10.11, 0.12, 9.66], [1.41, 9.44, 10.0], [0.97, 3.67, 9.92], [5.06, 7.98, 11.27], [2.58, 2.48, 11.3], [2.15, 10.13, 11.29], [0.38, 4.49, 11.24], [1.09, 5.97, 11.21], [1.51, 0.48, 11.31], [3.77, 10.17, 11.26], [3.83, 4.51, 11.25], [1.03, 3.77, 12.58], [1.51, 9.35, 12.58], [0.0, 0.0, 12.95], [2.54, 5.59, 12.95], [4.04, 7.41, 13.32], [3.56, 1.82, 13.32], [0.05, 3.14, 14.63], [2.48, 8.72, 14.63], [2.9, 1.08, 14.63], [4.71, 6.67, 14.63], [4.05, 5.15, 14.63], [3.56, 10.74, 14.63], [1.28, 1.04, 14.63], [1.26, 6.63, 14.63], [3.56, 1.82, 15.95], [4.04, 7.41, 15.95], [2.54, 5.59, 16.32], [0.0, 0.0, 16.32], [1.51, 9.35, 16.69], [1.03, 3.77, 16.69], [5.02, 8.04, 18.01], [2.59, 2.45, 18.01], [2.17, 10.09, 18.01], [0.37, 4.51, 18.01], [1.03, 6.02, 18.01], [1.51, 0.44, 18.01], [3.8, 10.13, 18.01], [3.81, 4.55, 18.01], [1.03, 3.77, 19.32], [1.51, 9.35, 19.32], [0.0, 0.0, 19.69], [2.54, 5.59, 19.69], [4.04, 7.41, 20.07], [3.56, 1.82, 20.07], [0.04, 3.15, 21.32], [2.47, 8.73, 21.35], [2.92, 1.07, 21.36], [4.69, 6.66, 21.37], [3.99, 5.16, 21.39], [3.56, 10.73, 21.37], [1.3, 1.05, 21.39], [1.23, 6.62, 21.42], [3.62, 1.81, 22.66], [4.02, 7.4, 22.68], [2.53, 5.66, 23.16], [0.06, 11.1, 23.05], [1.52, 9.37, 23.41], [1.07, 3.72, 23.34], [5.11, 8.07, 24.52], [2.63, 2.53, 24.5], [2.2, 10.04, 24.78], [0.32, 4.34, 24.65], [0.84, 5.89, 24.76], [1.72, 0.45, 24.82], [3.83, 9.97, 24.73], [3.72, 4.63, 24.94], [0.97, 3.55, 25.96], [1.54, 9.18, 25.99], [1.74, 5.46, 27.0], [4.86, 10.66, 6.5], [9.67, 8.24, 6.99], [8.69, 1.5, 6.52], [4.94, 3.19, 7.88], [7.66, 8.6, 8.27], [7.89, 1.03, 7.85], [9.95, 6.88, 7.94], [9.35, 5.37, 7.65], [8.48, 10.69, 8.1], [6.25, 0.95, 7.77], [6.47, 6.76, 8.14], [8.49, 1.92, 9.11], [9.12, 7.29, 9.35], [7.7, 5.45, 9.39], [5.04, 0.12, 9.66], [6.48, 9.44, 10.0], [6.04, 3.67, 9.92], [10.13, 7.98, 11.27], [7.65, 2.48, 11.3], [7.22, 10.13, 11.29], [5.45, 4.49, 11.24], [6.16, 5.97, 11.21], [6.58, 0.48, 11.31], [8.84, 10.17, 11.26], [8.9, 4.51, 11.25], [6.1, 3.77, 12.58], [6.58, 9.35, 12.58], [5.07, 0.0, 12.95], [7.61, 5.59, 12.95], [9.12, 7.41, 13.32], [8.64, 1.82, 13.32], [5.13, 3.14, 14.63], [7.56, 8.72, 14.63], [7.97, 1.08, 14.63], [9.78, 6.67, 14.63], [9.12, 5.15, 14.63], [8.63, 10.74, 14.63], [6.35, 1.04, 14.63], [6.33, 6.63, 14.63], [8.64, 1.82, 15.95], [9.12, 7.41, 15.95], [7.61, 5.59, 16.32], [5.07, 0.0, 16.32], [6.58, 9.35, 16.69], [6.1, 3.77, 16.69], [10.09, 8.04, 18.01], [7.66, 2.45, 18.01], [7.24, 10.09, 18.01], [5.44, 4.51, 18.01], [6.1, 6.02, 18.01], [6.58, 0.44, 18.01], [8.87, 10.13, 18.01], [8.88, 4.55, 18.01], [6.1, 3.77, 19.32], [6.58, 9.35, 19.32], [5.07, 0.0, 19.69], [7.61, 5.59, 19.69], [9.12, 7.41, 20.07], [8.64, 1.82, 20.07], [5.09, 3.19, 21.32], [7.57, 8.72, 21.32], [8.0, 1.07, 21.38], [9.75, 6.67, 21.4], [9.07, 5.16, 21.45], [8.64, 10.73, 21.38], [6.38, 1.11, 21.48], [6.31, 6.61, 21.43], [8.71, 1.79, 22.68], [9.1, 7.43, 22.7], [7.58, 5.7, 23.22], [5.01, 11.11, 23.11], [6.55, 9.35, 23.32], [5.9, 4.05, 23.42], [10.14, 8.01, 24.7], [7.21, 2.45, 24.23], [7.26, 10.03, 24.66], [5.35, 4.6, 24.9], [6.08, 6.05, 25.11], [6.65, 0.38, 24.7], [8.88, 10.04, 24.63], [8.84, 4.15, 24.66], [6.02, 3.55, 25.98], [6.67, 9.2, 25.93], [8.1, 4.38, 26.85], [3.67, 7.65, 51.1], [0.36, 4.87, 49.58], [6.94, 4.86, 49.57], [3.65, 4.86, 49.32], [1.92, 7.66, 47.79], [5.38, 7.66, 47.77], [8.72, 7.67, 47.97], [3.64, 4.87, 46.11], [8.72, 4.88, 46.3], [0.3, 7.68, 44.55], [7.01, 7.66, 44.55], [3.66, 7.66, 44.54], [1.94, 10.45, 42.92], [5.37, 10.46, 42.92], [8.73, 10.46, 42.94], [3.65, 7.66, 41.29], [8.72, 7.67, 41.3], [0.3, 4.88, 39.67], [7.01, 4.86, 39.66], [3.66, 4.87, 39.65], [1.94, 7.66, 38.03], [5.37, 7.67, 38.03], [8.73, 7.67, 38.05], [3.65, 4.87, 36.4], [8.72, 4.87, 36.41], [0.3, 7.68, 34.78], [7.01, 7.66, 34.78], [3.66, 7.66, 34.76], [1.94, 10.45, 33.15], [5.37, 10.46, 33.15], [8.73, 10.46, 33.16], [3.77, 7.55, 31.3], [8.84, 7.43, 31.25], [9.97, 4.48, 30.09], [5.36, 2.98, 28.47], [3.06, 4.92, 29.58], [2.14, 8.42, 28.34], [6.25, 7.29, 27.64], [9.39, 6.72, 27.91], [9.16, 9.77, 27.22], [3.67, 2.07, 51.1], [0.36, 10.45, 49.58], [6.94, 10.45, 49.57], [3.65, 10.45, 49.32], [1.92, 2.07, 47.79], [5.38, 2.07, 47.77], [8.72, 2.08, 47.97], [3.64, 10.45, 46.11], [8.72, 10.46, 46.3], [0.3, 2.09, 44.55], [7.01, 2.07, 44.55], [3.66, 2.07, 44.54], [1.94, 4.86, 42.92], [5.37, 4.88, 42.92], [8.73, 4.87, 42.94], [3.65, 2.08, 41.29], [8.72, 2.08, 41.3], [0.3, 10.47, 39.67], [7.01, 10.45, 39.66], [3.66, 10.45, 39.65], [1.94, 2.07, 38.03], [5.37, 2.08, 38.03], [8.73, 2.08, 38.05], [3.65, 10.46, 36.4], [8.72, 10.46, 36.41], [0.3, 2.09, 34.78], [7.01, 2.07, 34.78], [3.66, 2.07, 34.76], [1.94, 4.86, 33.15], [5.37, 4.88, 33.15], [8.73, 4.87, 33.16], [3.49, 2.21, 31.45], [8.05, 2.21, 31.6], [0.22, 10.88, 30.32], [6.77, 10.5, 29.99], [3.61, 10.62, 30.05], [1.64, 2.07, 28.17], [5.05, 11.07, 26.83], [8.43, 1.83, 28.52], [9.6, 1.37, 25.72]], "relaxed_positions_A": [[9.94, 10.66, 6.5], [4.6, 8.24, 6.99], [3.61, 1.5, 6.52], [10.02, 3.19, 7.88], [2.58, 8.6, 8.27], [2.82, 1.03, 7.85], [4.88, 6.88, 7.94], [4.28, 5.37, 7.65], [3.41, 10.69, 8.1], [1.18, 0.95, 7.77], [1.39, 6.76, 8.14], [3.42, 1.92, 9.11], [4.05, 7.29, 9.35], [2.63, 5.45, 9.39], [10.11, 0.12, 9.66], [1.41, 9.44, 10.0], [0.97, 3.67, 9.92], [5.06, 7.98, 11.27], [2.58, 2.48, 11.3], [2.15, 10.13, 11.29], [0.38, 4.49, 11.24], [1.09, 5.97, 11.21], [1.51, 0.48, 11.31], [3.77, 10.17, 11.26], [3.83, 4.51, 11.25], [1.03, 3.77, 12.58], [1.51, 9.35, 12.58], [0.0, 0.0, 12.95], [2.54, 5.59, 12.95], [4.04, 7.41, 13.32], [3.56, 1.82, 13.32], [0.05, 3.14, 14.63], [2.48, 8.72, 14.63], [2.9, 1.08, 14.63], [4.71, 6.67, 14.63], [4.05, 5.15, 14.63], [3.56, 10.74, 14.63], [1.28, 1.04, 14.63], [1.26, 6.63, 14.63], [3.56, 1.82, 15.95], [4.04, 7.41, 15.95], [2.54, 5.59, 16.32], [0.0, 0.0, 16.32], [1.51, 9.35, 16.69], [1.03, 3.77, 16.69], [5.02, 8.04, 18.01], [2.59, 2.45, 18.01], [2.17, 10.09, 18.01], [0.37, 4.51, 18.01], [1.03, 6.02, 18.01], [1.51, 0.44, 18.01], [3.8, 10.13, 18.01], [3.81, 4.55, 18.01], [1.03, 3.77, 19.32], [1.51, 9.35, 19.32], [0.0, 0.0, 19.69], [2.54, 5.59, 19.69], [4.04, 7.41, 20.07], [3.56, 1.82, 20.07], [0.03, 3.15, 21.33], [2.47, 8.72, 21.37], [2.91, 1.06, 21.36], [4.69, 6.65, 21.37], [4.0, 5.15, 21.38], [3.57, 10.72, 21.36], [1.29, 1.03, 21.38], [1.24, 6.6, 21.41], [3.61, 1.81, 22.65], [4.01, 7.4, 22.66], [2.55, 5.64, 23.17], [0.04, 11.08, 23.06], [1.5, 9.35, 23.4], [1.08, 3.74, 23.32], [5.06, 8.12, 24.51], [2.58, 2.49, 24.49], [2.18, 10.04, 24.77], [0.33, 4.35, 24.64], [0.9, 5.88, 24.78], [1.66, 0.44, 24.77], [3.8, 10.02, 24.72], [3.74, 4.5, 24.89], [0.91, 3.52, 25.94], [1.55, 9.18, 25.99], [1.73, 5.43, 26.99], [4.86, 10.66, 6.5], [9.67, 8.24, 6.99], [8.69, 1.5, 6.52], [4.94, 3.19, 7.88], [7.66, 8.6, 8.27], [7.89, 1.03, 7.85], [9.95, 6.88, 7.94], [9.35, 5.37, 7.65], [8.48, 10.69, 8.1], [6.25, 0.95, 7.77], [6.47, 6.76, 8.14], [8.49, 1.92, 9.11], [9.12, 7.29, 9.35], [7.7, 5.45, 9.39], [5.04, 0.12, 9.66], [6.48, 9.44, 10.0], [6.04, 3.67, 9.92], [10.13, 7.98, 11.27], [7.65, 2.48, 11.3], [7.22, 10.13, 11.29], [5.45, 4.49, 11.24], [6.16, 5.97, 11.21], [6.58, 0.48, 11.31], [8.84, 10.17, 11.26], [8.9, 4.51, 11.25], [6.1, 3.77, 12.58], [6.58, 9.35, 12.58], [5.07, 0.0, 12.95], [7.61, 5.59, 12.95], [9.12, 7.41, 13.32], [8.64, 1.82, 13.32], [5.13, 3.14, 14.63], [7.56, 8.72, 14.63], [7.97, 1.08, 14.63], [9.78, 6.67, 14.63], [9.12, 5.15, 14.63], [8.63, 10.74, 14.63], [6.35, 1.04, 14.63], [6.33, 6.63, 14.63], [8.64, 1.82, 15.95], [9.12, 7.41, 15.95], [7.61, 5.59, 16.32], [5.07, 0.0, 16.32], [6.58, 9.35, 16.69], [6.1, 3.77, 16.69], [10.09, 8.04, 18.01], [7.66, 2.45, 18.01], [7.24, 10.09, 18.01], [5.44, 4.51, 18.01], [6.1, 6.02, 18.01], [6.58, 0.44, 18.01], [8.87, 10.13, 18.01], [8.88, 4.55, 18.01], [6.1, 3.77, 19.32], [6.58, 9.35, 19.32], [5.07, 0.0, 19.69], [7.61, 5.59, 19.69], [9.12, 7.41, 20.07], [8.64, 1.82, 20.07], [5.1, 3.18, 21.34], [7.56, 8.72, 21.34], [7.99, 1.06, 21.37], [9.75, 6.66, 21.4], [9.06, 5.16, 21.44], [8.64, 10.72, 21.35], [6.37, 1.08, 21.44], [6.31, 6.62, 21.41], [8.7, 1.78, 22.67], [9.11, 7.43, 22.7], [7.57, 5.72, 23.25], [5.02, 11.15, 23.12], [6.54, 9.38, 23.32], [5.95, 3.98, 23.4], [10.14, 7.99, 24.74], [7.28, 2.46, 24.29], [7.24, 10.03, 24.68], [5.36, 4.58, 24.85], [5.94, 6.11, 24.93], [6.65, 0.4, 24.73], [8.86, 10.03, 24.65], [8.85, 4.21, 24.64], [6.13, 3.68, 25.99], [6.64, 9.18, 25.93], [8.27, 4.25, 26.93], [3.66, 7.81, 51.14], [0.35, 5.02, 49.62], [6.93, 5.02, 49.62], [3.64, 5.02, 49.37], [1.92, 7.81, 47.83], [5.37, 7.81, 47.82], [8.71, 7.82, 48.01], [3.63, 5.02, 46.16], [8.71, 5.03, 46.34], [0.29, 7.83, 44.6], [7.0, 7.81, 44.6], [3.65, 7.81, 44.58], [1.93, 10.61, 42.96], [5.36, 10.62, 42.96], [8.72, 10.61, 42.98], [3.64, 7.82, 41.33], [8.72, 7.82, 41.34], [0.29, 5.04, 39.71], [7.0, 5.02, 39.71], [3.65, 5.02, 39.69], [1.93, 7.81, 38.08], [5.36, 7.82, 38.08], [8.72, 7.82, 38.09], [3.64, 5.02, 36.44], [8.72, 5.03, 36.46], [0.29, 7.83, 34.82], [7.0, 7.81, 34.82], [3.65, 7.81, 34.81], [1.93, 10.61, 33.19], [5.36, 10.62, 33.19], [8.72, 10.61, 33.21], [3.73, 7.74, 31.32], [8.75, 7.52, 31.25], [10.06, 4.6, 30.13], [5.4, 3.06, 28.44], [3.14, 5.09, 29.5], [2.13, 8.46, 28.36], [6.19, 7.08, 27.53], [9.36, 6.69, 27.84], [9.02, 9.71, 27.29], [3.66, 2.22, 51.14], [0.35, 10.61, 49.62], [6.93, 10.6, 49.62], [3.64, 10.6, 49.37], [1.92, 2.22, 47.83], [5.37, 2.23, 47.82], [8.71, 2.23, 48.01], [3.63, 10.61, 46.16], [8.71, 10.62, 46.34], [0.29, 2.24, 44.6], [7.0, 2.22, 44.6], [3.65, 2.23, 44.58], [1.93, 5.02, 42.96], [5.36, 5.03, 42.96], [8.72, 5.03, 42.98], [3.64, 2.23, 41.33], [8.72, 2.23, 41.34], [0.29, 10.62, 39.71], [7.0, 10.6, 39.71], [3.65, 10.61, 39.69], [1.93, 2.23, 38.08], [5.36, 2.24, 38.08], [8.72, 2.23, 38.09], [3.64, 10.61, 36.44], [8.72, 10.61, 36.46], [0.29, 2.24, 34.82], [7.0, 2.22, 34.82], [3.65, 2.23, 34.81], [1.93, 5.02, 33.19], [5.36, 5.03, 33.19], [8.72, 5.03, 33.21], [3.5, 2.41, 31.48], [8.06, 2.34, 31.64], [0.23, 11.02, 30.41], [6.77, 10.67, 30.03], [3.58, 10.81, 30.03], [1.72, 2.04, 28.19], [5.07, 11.05, 26.88], [8.52, 1.83, 28.56], [9.63, 1.22, 25.8]], "largest_force_eV_per_A": 0.077}, "notes_on_the_results": {"warnings": ["Ca₂SiO₄'s bare levels, and so the dipole, are those of its partly filled plane, and may be far from a real surface's. So may the line-up, where the crystals hardly bond.", "K₃P's bare levels, and so the dipole, are those of its partly filled plane, and may be far from a real surface's. So may the line-up, where the crystals hardly bond.", "The joined cell has rearranged, moving an atom of Ca in Ca₂SiO₄ by 1.6 Å and an atom of K in K₃P by 4.0 Å, and another search could end elsewhere."]}, "run_times": ["structure search with the learned potential PET-MAD and D3 (248 atoms): 745 s on 16 vCPUs (AMD EPYC).", "r²SCAN+rVV10 potentials and edges of a bulk crystal in our DFT code, 2 runs (8 to 28 atoms): 7 to 15 s each on 16 vCPUs (AMD EPYC).", "HSE06 band edges of a bulk crystal in our DFT code (28 atoms): 21 s on 60 vCPUs (AMD EPYC).", "HSE06 band edges of a bulk crystal in our DFT code (8 atoms): 8 s on 16 vCPUs (AMD EPYC).", "r²SCAN+rVV10 relaxation of a slab in our DFT code, 3 runs (80 to 248 atoms): 82 to 1,847 s each on 16 vCPUs (AMD EPYC, Intel Xeon).", "r²SCAN+rVV10 single point of a slab in our DFT code, 3 runs (80 to 248 atoms): 130 to 252 s each on 16 vCPUs (Intel Xeon)."]}